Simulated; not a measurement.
{"material": "HfO2 with Si on 12.5% of the cation sites, as a (001) film at -2% biaxial strain", "wanted": "its permittivity, stiffness and piezoelectric constants", "method": "Plane-wave PAW r²SCAN+rVV10 relaxations, in a cell of 96 sites, from starts that the learned potential PET-MAD proposed.", "no_result": "No stress-free polar phase was found for this composition, so there was no plane from which to strain a film.", "run_times": ["one phase's search with PET-MAD, and its r²SCAN+rVV10 relaxations, 6 runs (96 atoms): 308 to 1,415 s each on 4 vCPUs (AMD EPYC)."]}